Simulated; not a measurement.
{"material": "Fm-3m TbTe(100) on P6₃mc CdSe(10-10)", "family": "metals on semiconductors and insulators", "design": {"substrate": "CdSe", "film": "TbTe", "fit": 1}, "method": "One abrupt interface between two stoichiometric slabs in vacuum, at 0 K, with the film strained to the substrate. Each crystal was relaxed beforehand in r²SCAN+rVV10 in VASP. The learned potential PET-MAD ranked its faces and endings, and with D3 chose the arrangement, and but for a ferromagnet set the film's thinning and inner displacements and each slab's far face, which DFT holds as they are. r²SCAN+rVV10 in our DFT code (PAW, 480 eV, dipole correction) relaxed up to 6 Å on each side of the interface, and the same atoms of each slab alone, for up to three pairs of endings. The values are those of the pair with the highest work of separation less what its two cuts cost in the potential. Band edges are those of the unstrained bulk crystals in HSE06, plus any spin–orbit shift from r²SCAN in VASP, lined up by the atoms' potentials in each slab's middle, and followed to the interface along any field there.", "check_against_measurements": {"summary": "The barriers were compared with published measurements on 249 pairs, whatever face was measured and with a pair's two barriers related by its measured gap, and were 0.45 eV off for electrons and 0.53 for holes (root mean square), with the largest misses on wide gaps. Their differences between two substrates under one metal beat predicting none, though for electrons only narrowly without the gaps of over 5 eV, but those between two metals on one substrate didn't: they were 0.44 eV off against 0.38, though 70% of those measured at 0.2 eV or more had the right sign. The works were compared with those of 62 pairs, mostly from liquid drops on ceramics or glass and then raised by 28% (the median by which the solid metals' calculated surface energies exceed their liquids' measured surface tensions), and were 0.76 J/m² too high on average, most of all on nitrides, SiC and diamond, and their differences were worse than predicting none (1.04 against 0.54 J/m²). The dipole is unchecked. Where two metals' barriers were calculated to differ by 0.65 eV or more, the measured difference was typically a third of that, so a ranking of metals is the calculation's, and may not hold in real contacts. The 25 electron barriers that were calculated at 0.6 eV or less, with 1.5 eV or more for holes, were 0.5 eV too low on average. About a fifth of the library was added after this comparison: most of its magnets, ordered alloys and semimetals, every crystal of over 24 atoms, and those with Pr, Nd or a noble gas. Eleven electron barriers with those metals, seven of them Cr's, were then 0.77 eV off, or 0.43 without Cr on BN, which was 2.2 eV too low. Three more were stopped unfinished.", "properties": {"electron barrier": {"bar": "missed, with an error in a change of substrate of 0.63 eV, against a bar of 0.40 and 1.31 for predicting no change", "least_change_taken_as_resolved": "0.65 eV"}, "hole barrier": {"bar": "missed, with an error in a change of substrate of 0.80 eV, against a bar of 0.40 and 1.71 for predicting no change", "least_change_taken_as_resolved": "0.8 eV"}}, "failed": {"a barrier's change between two metals on one substrate": "an error of 0.44 eV, against a bar of 0.40 and 0.38 for predicting no change", "work of separation": "an error in a change of 1.04 J/m², against a bar of 0.45 and 0.54 for predicting no change"}}, "known_limit": "Against measurements of liquid metals on crystals with a gap, this method's works of separation did worse than predicting no change. They are those of ideal, clean faces, and can be many times the measured ones, above all on diamond, SiC and nitrides. Where our DFT code holds a lanthanide's 4f shell in the core, it uses pslibrary's PAW files with an added f projector. That projector was set by agreement with VASP, so a repeat in VASP isn't wholly independent.", "warnings": ["The 4f electrons of Tb are held in the core, as for a trivalent atom.", "Nothing tests whether the two crystals would react, or whether this interface could be grown. Other faces, endings or oxygen contents can give very different values."], "caution": "Some of these results are doubtful; see the notes after them.", "substrate": {"formula": "CdSe", "space_group": "P6_3mc", "lattice_lengths_A": [4.328, 4.328, 7.049], "face": "(10-10)", "cells_in_the_ending": 1, "outer_planes_before_relaxing": "CdSe, CdSe at 1.2 Å", "hse06_gap_eV": 1.46, "spin_orbit_coupling_included": true, "bare_ionisation_energy_eV": 6.23, "bare_electron_affinity_eV": 4.77}, "film": {"formula": "TbTe", "space_group": "Fm-3m", "lattice_lengths_A": [6.145, 6.145, 6.145], "face": "(100)", "cells_in_the_ending": 1, "outer_planes_before_relaxing": "TbTe, TbTe at 3.1 Å", "bare_work_function_eV": 3.44}, "fit": "5 cells of TbTe(100) on 3 of CdSe(10-10), with [011] along [1-210], in 91.5 Å² and 112 atoms; the film is strained by −0.4% and −2.7% in the plane and +0.5% along its normal", "values": {"electron_barrier_eV": -0.11, "hole_barrier_eV": 1.57, "work_of_separation_J_per_m2": 0.58, "shortest_distance_across_A": 2.86, "interface_dipole_eV": -1.21}, "standard_errors": {"electron_barrier_eV": 0.2, "hole_barrier_eV": 0.2}, "definitions": {"electron_barrier_eV": "The substrate's conduction edge less the Fermi level.", "hole_barrier_eV": "The Fermi level less the substrate's valence edge.", "work_of_separation_J_per_m2": "The energy to part the interface into two relaxed slabs, with the film still strained.", "shortest_distance_across_A": "The shortest distance between an atom of the substrate and one of the film.", "interface_dipole_eV": "How far joining raises the film's levels against the substrate's, from where a common vacuum level puts them.", "standard_errors": "Rough allowances for tied endings, a field in a slab or charge in r²SCAN's bands. They aren't statistical, and leave out the method's own error."}, "search": ["the learned potential PET-MAD, with D3's dispersion, relaxed 32 placings, and has a work of separation of 0.59 J/m² for this one", "CdSe ends, before relaxing and in one cell of its face, in CdSe, CdSe at 1.2 Å", "TbTe ends, before relaxing and in one cell of its face, in TbTe, TbTe at 3.1 Å", "the potential has no spin, and was given Y in place of Tb"], "other_endings": [], "bonding": "shortest distance across 2.86 Å (Tb–Se, the film's atom first); contacts within 1.17 times their covalent radii and 0.7 Å of both atoms' shortest: Tb–Se 3.3 per nm² at 2.86–2.99 Å, Tb–Cd 1.1 per nm² at 3.07 Å", "structure": {"cell_A": [[4.328, 0.0, 0.0], [0.0, 21.146, 0.0], [0.0, 0.0, 46.08]], "symbols": "Cd Se Cd Se Cd Se Cd Se Cd Se Cd Se Cd Se Cd Se Cd Se Cd Se Cd Se Cd Se Cd Se Cd Se Cd Se Cd Se Cd Se Cd Se Cd Se Cd Se Cd Se Cd Se Cd Se Cd Se Cd Se Cd Se Cd Se Cd Se Cd Se Cd Se Cd Se Cd Se Cd Se Cd Se Cd Se Cd Se Tb Te Tb Te Tb Te Tb Te Tb Te Tb Te Tb Te Tb Te Tb Te Tb Te Tb Te Tb Te Tb Te Tb Te Tb Te Tb Te Tb Te Tb Te Tb Te Tb Te", "substrate_atoms": 72, "positions_from_the_learned_potential_A": [[2.17, 6.54, 7.45], [2.16, 4.15, 6.61], [0.0, 3.52, 7.96], [0.0, 0.8, 8.08], [0.0, 7.0, 10.6], [4.33, 4.35, 10.52], [2.16, 3.52, 11.79], [2.16, 0.87, 11.79], [2.16, 7.05, 14.29], [2.16, 4.39, 14.29], [0.0, 3.52, 15.54], [0.0, 0.87, 15.54], [4.33, 7.05, 18.04], [4.33, 4.39, 18.04], [2.16, 3.52, 19.29], [2.16, 0.87, 19.29], [2.16, 7.05, 21.79], [2.16, 4.39, 21.79], [0.0, 3.52, 23.02], [4.33, 0.85, 23.14], [4.33, 7.24, 25.66], [0.01, 4.49, 25.58], [2.17, 3.18, 26.28], [2.16, 0.67, 26.89], [2.17, 13.58, 7.45], [2.16, 11.2, 6.61], [0.0, 10.57, 7.96], [0.0, 7.85, 8.08], [0.0, 14.05, 10.6], [4.33, 11.4, 10.52], [2.16, 10.57, 11.79], [2.16, 7.92, 11.79], [2.16, 14.1, 14.29], [2.16, 11.44, 14.29], [0.0, 10.57, 15.54], [0.0, 7.92, 15.54], [4.33, 14.1, 18.04], [4.33, 11.44, 18.04], [2.16, 10.57, 19.29], [2.16, 7.92, 19.29], [2.16, 14.1, 21.79], [2.16, 11.44, 21.79], [0.0, 10.45, 22.84], [4.33, 7.84, 23.1], [4.33, 14.18, 25.47], [0.01, 11.52, 25.26], [2.17, 10.65, 26.31], [2.16, 8.14, 26.94], [2.17, 20.63, 7.45], [2.16, 18.25, 6.61], [0.0, 17.62, 7.96], [0.0, 14.9, 8.08], [0.0, 21.1, 10.6], [4.33, 18.45, 10.52], [2.16, 17.62, 11.79], [2.16, 14.97, 11.79], [2.16, 21.14, 14.29], [2.16, 18.49, 14.29], [0.0, 17.62, 15.54], [0.0, 14.97, 15.54], [4.33, 21.14, 18.04], [4.33, 18.49, 18.04], [2.16, 17.62, 19.29], [2.16, 14.97, 19.29], [2.16, 21.14, 21.79], [2.16, 18.49, 21.79], [0.0, 17.65, 23.02], [4.33, 14.99, 23.0], [4.33, 20.89, 25.56], [0.0, 18.25, 25.6], [2.17, 17.36, 26.94], [2.16, 14.55, 26.91], [4.32, 7.04, 38.72], [2.16, 9.16, 39.47], [2.16, 9.15, 36.36], [4.32, 7.04, 35.74], [4.32, 7.04, 32.58], [2.16, 9.17, 32.93], [2.16, 9.03, 29.8], [4.32, 6.88, 29.58], [4.32, 2.81, 38.72], [2.16, 4.93, 39.47], [2.16, 4.93, 36.36], [4.32, 2.81, 35.74], [4.33, 2.8, 32.5], [2.16, 4.91, 33.14], [2.16, 4.87, 30.18], [4.32, 2.86, 29.41], [4.32, 19.73, 38.72], [2.16, 0.7, 39.47], [2.16, 0.7, 36.36], [4.32, 19.73, 35.74], [4.32, 19.76, 32.52], [2.16, 0.71, 32.98], [2.16, 0.7, 29.84], [4.32, 19.71, 29.46], [4.32, 15.5, 38.72], [2.16, 17.62, 39.47], [2.16, 17.61, 36.36], [4.32, 15.5, 35.74], [4.33, 15.5, 32.61], [2.16, 17.64, 33.14], [2.16, 17.71, 30.14], [4.32, 15.64, 29.63], [4.32, 11.27, 38.72], [2.16, 13.39, 39.47], [2.16, 13.38, 36.36], [4.32, 11.27, 35.74], [4.32, 11.24, 32.31], [2.16, 13.35, 32.84], [2.16, 13.49, 29.66], [4.32, 11.25, 29.23]], "relaxed_positions_A": [[2.17, 6.54, 7.45], [2.16, 4.15, 6.61], [0.0, 3.52, 7.96], [0.0, 0.8, 8.08], [0.0, 7.0, 10.6], [4.33, 4.35, 10.52], [2.16, 3.52, 11.79], [2.16, 0.87, 11.79], [2.16, 7.05, 14.29], [2.16, 4.39, 14.29], [0.0, 3.52, 15.54], [0.0, 0.87, 15.54], [4.33, 7.05, 18.04], [4.33, 4.39, 18.04], [2.16, 3.52, 19.29], [2.16, 0.87, 19.29], [2.16, 7.05, 21.79], [2.16, 4.39, 21.79], [-0.0, 3.54, 23.06], [4.33, 0.87, 23.12], [4.32, 7.36, 25.7], [-0.0, 4.57, 25.58], [2.16, 3.22, 26.27], [2.16, 0.71, 26.85], [2.17, 13.58, 7.45], [2.16, 11.2, 6.61], [0.0, 10.57, 7.96], [0.0, 7.85, 8.08], [0.0, 14.05, 10.6], [4.33, 11.4, 10.52], [2.16, 10.57, 11.79], [2.16, 7.92, 11.79], [2.16, 14.1, 14.29], [2.16, 11.44, 14.29], [0.0, 10.57, 15.54], [0.0, 7.92, 15.54], [4.33, 14.1, 18.04], [4.33, 11.44, 18.04], [2.16, 10.57, 19.29], [2.16, 7.92, 19.29], [2.16, 14.1, 21.79], [2.16, 11.44, 21.79], [0.0, 10.43, 22.85], [4.33, 7.82, 23.08], [4.32, 14.09, 25.47], [-0.0, 11.42, 25.26], [2.16, 10.96, 26.59], [2.16, 8.28, 26.92], [2.17, 20.63, 7.45], [2.16, 18.25, 6.61], [0.0, 17.62, 7.96], [0.0, 14.9, 8.08], [0.0, 21.1, 10.6], [4.33, 18.45, 10.52], [2.16, 17.62, 11.79], [2.16, 14.97, 11.79], [2.16, 21.14, 14.29], [2.16, 18.49, 14.29], [0.0, 17.62, 15.54], [0.0, 14.97, 15.54], [4.33, 21.14, 18.04], [4.33, 18.49, 18.04], [2.16, 17.62, 19.29], [2.16, 14.97, 19.29], [2.16, 21.14, 21.79], [2.16, 18.49, 21.79], [0.0, 17.65, 23.05], [4.33, 14.98, 23.01], [4.32, 20.89, 25.56], [-0.0, 18.28, 25.57], [2.16, 17.52, 27.09], [2.16, 14.26, 26.94], [4.32, 7.04, 38.74], [2.16, 9.16, 39.48], [2.16, 9.15, 36.37], [4.32, 7.04, 35.76], [4.32, 7.02, 32.63], [2.16, 9.17, 32.95], [2.16, 9.07, 29.78], [4.32, 6.92, 29.59], [4.32, 2.81, 38.74], [2.16, 4.93, 39.48], [2.16, 4.92, 36.37], [4.32, 2.81, 35.76], [4.32, 2.82, 32.47], [2.16, 4.9, 33.16], [2.16, 4.87, 30.17], [4.32, 2.87, 29.36], [4.32, 19.73, 38.74], [2.16, 0.7, 39.48], [2.16, 0.69, 36.37], [4.32, 19.73, 35.76], [4.32, 19.78, 32.55], [2.16, 0.73, 33.02], [2.16, 0.72, 29.84], [4.32, 19.74, 29.45], [4.32, 15.5, 38.74], [2.16, 17.61, 39.48], [2.16, 17.61, 36.37], [4.32, 15.5, 35.76], [4.32, 15.51, 32.64], [2.16, 17.65, 33.15], [2.16, 17.72, 30.15], [4.32, 15.63, 29.61], [4.32, 11.27, 38.74], [2.16, 13.38, 39.48], [2.16, 13.38, 36.37], [4.32, 11.27, 35.76], [4.32, 11.26, 32.36], [2.16, 13.35, 32.91], [2.16, 13.47, 29.69], [4.32, 11.26, 29.28]], "largest_force_eV_per_A": 0.086}, "notes_on_the_results": {"warnings": ["The Fermi level has reached r²SCAN's own conduction band, whose carriers hold it back, so the barriers are less sure. The edges are read just behind the relaxed atoms.", "A negative barrier's size isn't reliable, since the edges were corrected after the charge had settled, and the k-mesh misses the band's extremum. It means that there is little or no barrier, and that the other is about the gap."]}, "run_times": ["structure search with the learned potential PET-MAD and D3 (112 atoms): 122 s on 16 vCPUs (AMD EPYC).", "r²SCAN+rVV10 potentials and edges of a bulk crystal in our DFT code (4 atoms): 6 s on 16 vCPUs (AMD EPYC).", "HSE06 band edges of a bulk crystal in our DFT code (4 atoms): 26 s on 16 vCPUs (Intel Xeon).", "r²SCAN+rVV10 relaxation of a slab in our DFT code, 3 runs (40 to 112 atoms): 27 to 979 s each on 16 vCPUs (AMD EPYC).", "r²SCAN+rVV10 single point of a slab in our DFT code, 3 runs (40 to 112 atoms): 18 to 821 s each on 16 vCPUs (AMD EPYC, Intel Xeon)."]}